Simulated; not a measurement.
{"formula": "Ba4PuS6", "space_group": "R-3c", "property": "magnetic ordering temperature, exchange couplings and magnons", "method": {"name": "r²SCAN+rVV10 fit to collinear orders' energies, with a classical Monte Carlo", "program": "The DFT code and UppASD 6.0.2", "known_error": "Our tests had too few crystals with such spins to give its error."}, "notes": ["The couplings are from the energies of collinear orders, with the relaxed crystal held. 10 runs were made, in cells of up to 44 atoms. The k-meshes have 8 to 27 points.", "The Curie–Weiss temperature is much rougher than an ordering temperature, and can have the wrong sign where couplings compete.", "With the same couplings, quantum spins S would have mean-field and Curie–Weiss temperatures (S + 1)/S times as large as these classical ones.", "The remaining notes are on the crystal's structure and ground state.", "A partly filled 5f shell has several states in r²SCAN, and a calculation can end in one that is up to 0.1 eV per atom above the lowest, with another gap and another ranking of the magnetic orders.", "r²SCAN puts the filled 5f levels of plutonium too high and the empty ones too low, so the real gap may be much wider than r²SCAN's.", "r²SCAN+rVV10 can choose the wrong magnetic order, or give one to a crystal that really has none."], "caution": "Some of these results are doubtful; see the notes after them.", "values": {"neel_temperature_K": null}, "structure": {"cell": {"a": 12.158, "c": 15.184}, "sites": [["Ba", "6a", 0, 0, 0.25], ["Ba", "18e", 0.3716, 0, 0.25], ["Pu", "6b", 0, 0, 0], ["S", "36f", 0.0267, 0.1914, 0.396]], "relaxed_in": "r²SCAN+rVV10", "starting_structure": "a guess, made by putting other elements into another crystal's structure, and relaxing or resizing it with learned potentials"}, "ground_state": {"method": "r²SCAN+rVV10", "program": "dft", "energy_above_hull_meV_per_atom": 0, "magnetic_order": "antiferromagnetic"}, "notes_on_the_results": {"notes": ["Because of the f moments of Pu, none of the figures below is given as a value.", "They are fitted to E = −Σ J e·e over pairs of unit vectors, so a positive J favours parallel spins. There are 3 couplings, out to 8.7 Å, which take in those of longer bonds. The fit misses the energies by 0.00 meV per spin, where those energies span 1.2 meV per spin. The spins are Pu 4.0 μB, by the orders' net moments. Spin–orbit coupling is left out, and the functional describes the f moments of Pu badly, so what follows may be far from the truth.", "The chief couplings in meV, each with the first atom's number of such neighbours and how their spins lie: Pu–Pu −0.19 (6 at 7.46 Å, opposed), −0.03 (2 at 7.59 Å, opposed), +0.05 (6 at 8.65 Å, parallel).", "All of one atom's couplings add up to: Pu +1.50 meV. In such a sum each counts as positive where it favours this order. In the model, parallel spins lie 1.2 meV per spin above this order, with the structure held.", "In the model this order is stable against every small turn, so no spiral, canting or other order lies lower.", "In a classical Monte Carlo (UppASD) it orders at 4.5 K, against 5.8 K in mean field. The Curie–Weiss temperature is −3.7 K for these classical spins.", "Magnons, by UppASD's linear spin-wave theory without anisotropy: their band is 0.88 meV wide, and long waves travel at 0.50 km/s in the fastest direction and 0.36 in the slowest.", "The remaining notes are on the crystal's structure and ground state.", "The ground state's moments on plutonium are the spins alone, without the orbital moments that spin–orbit coupling brings. The real moments on plutonium, and their order, may be quite different, or they may vanish.", "The spins lie 7.5 Å or more apart and hardly couple, so they would be paramagnetic at all but the lowest temperatures."]}, "run_times": {"this_property": ["r²SCAN+rVV10 single point, 10 runs (spin-polarised): from 41 s (22 atoms, 3×3×3 k-mesh) to 3.1 min (44 atoms, 2×2×2 k-mesh) on 16 vCPUs (Intel Xeon), summing to 22 min.", "UppASD, classical Heisenberg Monte Carlo temperature scan with the model's ground state and spin waves (2 spins and 14 couplings per cell, supercells of some thousands of spins): 14 s on 16 vCPUs (Intel Xeon).", "Together these used 5.9 vCPU-hours."]}}